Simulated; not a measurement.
{"reaction": "WCl5 + Si(OH)(CH3)(OSiH3)2 → W(OSi(CH3)(OSiH3)2)Cl4 + HCl", "site": "Si(OH)(CH3)(OSiH3)2 stands for a silanol beside a methyl. The surface is a low-k SiOCH.", "what": "Exchange. It breaks W–Cl and H–O, and makes W–O and H–Cl.", "about": "In area-selective deposition, unwanted growth often starts at a few sites or flaws of the surface that should stay bare. This is one first reaction at such a site, of a precursor, a fragment of one, an inhibitor, a co-reactant or a by-product. The second reactant is a small molecule that stands for one site of a surface, and its other groups only cap the bonds that would go on into the solid. It's free in the gas, so it lacks the solid's stiffness, crowding and neighbouring sites, and a cap that bends round and binds can set a value or a trend. Each molecule is taken as a monomer, though some dimerise, as many of Al's do. The entropies and rates are those of two free molecules, so they don't give a chance of sticking to a surface. The reaction was listed by rule, so the same pair may react faster in another way, and its molecules may never have been made. A complex may be held by a cap, and needn't be the lowest. Formulas show which atoms were joined at the start, and no multiple bonds.", "method": {"program": "PySCF 2.15.1, in Gaussian basis sets with density fitting. Elements beyond Kr have scalar-relativistic core potentials, and lighter ones no relativity.", "search": "The learned potential OrbMol-v2 searched each molecule's shapes, conformers and spins. It sought the path from random guesses with the bonds half made, and by drawing the free molecules together, and followed each saddle down on both sides. Isomers of one complex are taken to interconvert freely.", "structures": "The lowest few forms of each molecule and the lowest path's saddles were relaxed in ωB97X-D3(BJ), in def2-TZVP with def2-SVP on C and H. So were that path's intermediates, and the reactants' complex and the deepest one where the potential binds them by over 34 kJ/mol, in one whole spin. That functional also gave the harmonic vibrations (by finite differences), the dipoles, the Mayer bond orders and the Hirshfeld charges, whose free atoms are spherical, spin-restricted Hartree–Fock ones.", "energies": "Single points on those structures in def2-TZVPD, with no counterpoise correction. ωB97M-V is the main method, and each molecule has the spin that is lowest in it. Open shells are unrestricted, and so is a singlet saddle, pair's complex or molecule with a partly filled d shell, where ωB97X-D3(BJ) finds that lower. Those states were tested for stability only in that functional, from which the others start. The d⁰ molecules of Cr, Ru and Os were tested too, unless a doubt says otherwise, but are taken as open shells only where all four functionals prefer that by 8 kJ/mol or more, since exact exchange favours it. Other singlet molecules are restricted and untested. r²SCAN has no exact exchange, and usually puts barriers too low. Spin–orbit coupling is left out, but for the levels of free O, OH and halogen atoms, which are from separate first-order PBE0 runs in our DFT code.", "thermal_terms": "Ideal gases at 1 bar, of rigid rotors with unscaled harmonic vibrations, each in one conformer. The entropy of modes under about 100 cm⁻¹ is damped by Grimme's formula. All the methods share these terms.", "rates": "Transition-state theory from the free reactants over each saddle, with Eckart's tunnelling. That is in series with their meeting, as hard spheres 5 Å across, and with the products' parting, by detailed balance with such a meeting (or for a single product, with its falling apart at kT/h). They're forward rates, in the limit of high pressure, with any complex in a steady state. An error of 10 kJ/mol changes one eightfold at 300 °C. The shared entropies' error can be tenfold too, and isn't in the spread."}, "known_errors": ["Against measurements on small molecules, ωB97M-V missed three of our five marks. Its reaction enthalpies are off by 7 kJ/mol on average (8%) in 27 cases with no transition metal, which passed, and by 20 (24%) in 14 with one, which missed. Its 16 rates of abstraction are off threefold on average, which passed. Its 12 other rates are off twentyfold, and their changes between like cases by 106%, which missed. The worst are its only two of transition metals: Ti(NMe2)4 with NH3 is ten million times too slow, for no known reason, and Fe(CO)4 with H2, which changes spin, 20,000 times too fast. Its 20 activation energies are off by 7 kJ/mol (42%), which missed. In that order CCSD(T), which lacks that Ti case, is off by 6%, 16%, elevenfold, eightfold and 21%. Four more cases have no calculated rate. Nearly all the rates are of silanes and germanes, and none is of Mo, W, Ru, Rh or Ir, nor of an exchange between centres, a silylation, an addition to an oxo or a transfer of O.", "In 47 random cases with a rate, most of them small, a separate search from other random starts gave one over ten times higher in 1 (2%), by 300,000 times, and over ten times lower in 2.", "DFT refines only the potential's lowest saddle for a stage, unless that fails. ", "No site's model was checked against a measurement on a surface. So a small difference between two sites may be chance."], "molecules": {"WCl5": {"spin": "doublet", "reacting_bonds": ["W–Cl 2.30 Å, order 1.10"], "charges_e": ["W +0.51"], "dipole_D": 0.77, "symmetry_number": 6}, "Si(OH)(CH3)(OSiH3)2": {"spin": "singlet", "reacting_bonds": ["H–O 0.96 Å, order 0.93"], "dipole_D": 0.54, "symmetry_number": 1}, "W(OSi(CH3)(OSiH3)2)Cl4": {"spin": "doublet", "reacting_bonds": ["W–O 1.79 Å, order 1.31"], "charges_e": ["W +0.61"], "dipole_D": 3.82, "symmetry_number": 1}, "HCl": {"spin": "singlet", "reacting_bonds": ["H–Cl 1.28 Å, order 0.99"], "dipole_D": 1.26, "symmetry_number": 1}}, "reaction_enthalpy_at_298_K_kJ_mol": {"ωB97M-V": -66.1, "PW6B95-D3(BJ)": -62.1, "PBE0-D3(BJ)": -55.0, "r²SCAN-D4": -50.4, "range": "15.7 kJ/mol, 27% of their mean size", "signs": "agree"}, "of_which_zero_point_kJ_mol": -6.5, "reaction_entropy_at_298_K_J_mol_K": -55.7, "ωB97M-V_reaction_free_energy_at_1_bar_kJ_mol": {"100 °C": -45.2, "200 °C": -39.6, "300 °C": -34.1, "400 °C": -28.6}, "paths": [{"whole_spin": "doublet", "tries": 224, "path": "The lowest found. A lower one may exist.", "stages": [{"saddle_between": "the reactants' complex and the products' complex, by descents on the potential, whose saddle is like this one", "imaginary_mode_cm-1": "979i", "enthalpy_over_the_free_reactants_at_298_K_kJ_mol": {"ωB97M-V": -25.6, "PW6B95-D3(BJ)": -28.3, "PBE0-D3(BJ)": -27.2, "r²SCAN-D4": -27.0, "range": "2.7 kJ/mol, 10% of their mean size", "signs": "agree"}, "of_which_zero_point_kJ_mol": -6.6, "entropy_at_298_K_J_mol_K": -214.4, "parting": ["W–Cl 2.60 Å, order 0.51", "H–O 1.29 Å, order 0.31"], "forming": ["W–O 1.96 Å, order 0.78", "H–Cl 1.49 Å, order 0.60"], "charge_on_the_first_reactants_atoms_e": 0.01, "spin_on_them": 0.99, "structure_Å": "W 0.00 0.00 0.00; Cl -0.58 1.04 1.97; Cl -1.29 1.87 -1.27; Cl 0.38 -1.12 -2.02; Cl 0.79 -1.76 1.14; Cl 1.80 1.29 -0.31; C -4.32 -1.86 0.16; H -4.11 -1.99 1.23; H -4.95 -2.70 -0.18; H -4.88 -0.93 0.02; Si -2.75 -1.82 -0.80; O -1.89 -0.47 -0.25; H -2.04 0.67 -0.82; O -3.02 -1.59 -2.37; Si -2.56 -1.20 -3.90; H -2.02 0.18 -3.92; H -1.55 -2.16 -4.39; H -3.77 -1.27 -4.74; O -1.84 -3.12 -0.50; Si -0.92 -4.27 -1.24; H -1.50 -5.59 -0.88; H -0.98 -4.10 -2.71; H 0.47 -4.19 -0.76"}], "lowest_complexes_found": [{"what": "the reactants' complex", "enthalpy_over_the_free_reactants_at_298_K_kJ_mol": {"ωB97M-V": -88.2, "PW6B95-D3(BJ)": -89.0, "PBE0-D3(BJ)": -84.5, "r²SCAN-D4": -80.8, "range": "8.2 kJ/mol, 10% of their mean size", "signs": "agree"}, "entropy_at_298_K_J_mol_K": -193.7, "parting": ["W–Cl 2.32 Å, order 1.04", "H–O 0.97 Å, order 0.88"], "forming": ["W–O 2.18 Å, order 0.39", "H–Cl 2.67 Å, order 0.02"], "charge_on_the_first_reactants_atoms_e": -0.15, "spin_on_them": 0.98}]}], "rates": {"°C": [100, 200, 300, 400], "log10_rate_constant_cm3_per_molecule_and_s": {"ωB97M-V": [-14.0, -14.6, -14.9, -15.1], "PW6B95-D3(BJ)": [-13.7, -14.3, -14.7, -14.9], "PBE0-D3(BJ)": [-13.8, -14.4, -14.8, -15.0], "r²SCAN-D4": [-13.8, -14.4, -14.8, -15.0], "range": [0.3, 0.3, 0.2, 0.2]}, "ωB97M-V_log10_chance_per_collision": [-4.4, -5.0, -5.3, -5.6], "ωB97M-V_limited_at_300_°C_by": "a saddle", "ωB97M-V_tunnelling_factor_at_the_highest_saddle": [1.0, 1.0, 1.0, 1.0]}, "doubts": ["An open 5d shell has strong spin–orbit coupling, which is left out, and can move these energies by tens of kJ/mol.", "Some of these results are doubtful; see the notes after them."], "notes_on_the_results": {"doubts": ["Its highest saddle lies below the free reactants in electronic energy, where transition-state theory overstates the rate. No barrier was sought on the way into the complex before it."]}, "run_times": ["search over shapes, conformers and spins, with the learned potential OrbMol-v2, 4 runs (2 to 21 atoms): 10 to 109 s each on 4 vCPUs (AMD EPYC, Intel Xeon).", "ωB97X-D3(BJ) relaxations and vibrations, and single points in four functionals, in PySCF (6 atoms): 1,793 s on 16 vCPUs (AMD EPYC).", "ωB97X-D3(BJ) relaxations and vibrations, and single points in four functionals, in PySCF (17 atoms): 1,464 s on 8 vCPUs (AMD EPYC).", "ωB97X-D3(BJ) relaxations and vibrations, and single points in four functionals, in PySCF (21 atoms): 6,919 s on 32 vCPUs (AMD EPYC).", "ωB97X-D3(BJ) relaxations and vibrations, and single points in four functionals, in PySCF (2 atoms): 8 s on 4 vCPUs (AMD EPYC).", "search for a reaction's path, with the learned potential OrbMol-v2, 2 runs (23 atoms): 664 to 935 s each on 16 vCPUs (AMD EPYC).", "ωB97X-D3(BJ) saddle search and vibrations, and single points in four functionals, in PySCF (23 atoms): 5,716 s on 32 vCPUs (AMD EPYC).", "ωB97X-D3(BJ) relaxation of a complex, its vibrations, and single points in four functionals, in PySCF (23 atoms): 13,405 s on 32 vCPUs (AMD EPYC)."]}